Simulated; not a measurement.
{"formula": "Sr8CoMn2N8", "space_group": "C2/m", "property": "Bader charges", "method": {"name": "r²SCAN, with Bader's analysis of the density", "program": "our DFT code", "known_error": "In our tests on over 100 crystals, our DFT code's and VASP's mean charges of an element differed by 0.01 e in the median, and by about 0.3 e at most, in perchlorates, where our DFT code's match a calculation with all the electrons."}, "notes": ["Sites are numbered by element in the order of the structure's list, and are given only where an element's atoms differ by 0.05 e or more.", "A Bader charge is not an oxidation state: in a salt it's usually smaller, and in an alloy it also counts how the atoms share the space.", "Our own script averages the atoms' charges, and gives any maximum of the density on a bond between two like atoms of a non-metal or metalloid to those atoms.", "Electrons between the atoms, as in an electride, count as an atom's unless the density has a maximum there.", "The remaining notes are on the crystal's structure and ground state.", "r²SCAN can give a metal moments that are too large, or that the real one lacks, and can choose the wrong order."], "caution": "The crystal's structure or ground state is in some doubt; see the notes after the results.", "structure": {"cell": {"a": 18.62, "b": 5.307, "c": 7.473, "beta": 105.44}, "sites": [["Sr", "4i", 0.0969, 0, 0.4656], ["Sr", "4i", 0.1649, 0, 0.97], ["Sr", "4i", 0.2993, 0, 0.6925], ["Sr", "4i", 0.4735, 0, 0.2408], ["Co", "2a", 0, 0, 0], ["Mn", "4i", 0.3128, 0, 0.2918], ["N", "4i", 0.0238, 0, 0.7842], ["N", "4i", 0.2246, 0, 0.3297], ["N", "4i", 0.3238, 0, 0.0724], ["N", "4i", 0.3925, 0, 0.4854]], "relaxed_in": "r²SCAN", "starting_structure": "a guess, made by putting other elements into another crystal's structure, and relaxing or resizing it with learned potentials"}, "values": {"mean_charges_e": {"Sr": 1.43, "Co": -0.02, "Mn": 0.87, "N": -1.65}, "charges_of_unlike_sites_e": {"N1": -1.73, "N2": -1.62, "N3": -1.56, "N4": -1.68}, "mean_basin_volumes_Å3": {"Sr": 18.9, "Co": 27.9, "Mn": 14.8, "N": 18.4}}, "ground_state": {"method": "r²SCAN", "program": "our DFT code", "energy_above_hull_meV_per_atom": 0, "magnetic_order": "ferrimagnetic", "kind_of_order_is_decided_in_this_method": false}, "notes_on_the_results": {"notes": ["The remaining notes are on the crystal's structure and ground state.", "The magnetic order is undecided, since the lowest states are too close to rank with confidence.", "Without a U, r²SCAN may turn an insulating nitride with moments into a metal: in our tests HSE06 opened a gap of over 0.3 eV in 12 of 40 such metals."]}, "run_times": {"this_property": ["Our DFT code, r²SCAN single point with Bader charges (19 atoms, 288 k-points, spin-polarised): 80 s on 16 vCPUs (AMD EPYC)."]}}